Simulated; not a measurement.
{"formula": "Sc2SiO4(CO3)", "space_group": "P-1", "property": "effective masses", "method": {"name": "r²SCAN without spin–orbit coupling or phonons, as the bare bands' conductivity masses, averaged over each edge's carriers at 300 K", "program": "The DFT code and BoltzTraP2 26.3.1"}, "notes": ["A carrier's mass is the harmonic mean over directions.", "The distance to the next band is the least at one k-point, among the states within 0.1 eV of the edge.", "Coordinates of k are in the reciprocal axes of the conventional cell.", "The remaining notes are on the crystal's structure and ground state.", "The gap in r²SCAN is typically 20 to 30% too narrow, by our tests."], "caution": "Some of these results are doubtful; see the notes after them.", "values": {"electron_mass_mₑ": 4.6, "electron_masses_by_direction_mₑ": {"at 18° from [111]": 2.8, "at 16° from [1−1−1]": 4.4, "at 7° from [11−1]": 16}, "electron_density_of_states_mass_mₑ": 7.0, "effective_density_of_conduction_states_at_300_K_per_cm3": 4.7e+20, "conduction_bottom_at": "zone-boundary point k = (0.5, 0, 0)", "distance_to_the_next_conduction_band_eV": 0.23, "hole_mass_mₑ": 6.3, "hole_masses_by_direction_mₑ": {"at 25° from [110]": 3.0, "at 17° from c": 11, "at 8° from [1−10]": 19}, "hole_density_of_states_mass_mₑ": 6.9, "effective_density_of_valence_states_at_300_K_per_cm3": 4.6e+20, "valence_top_at": "zone-boundary point k = (0, 0.5, −0.5)", "distance_to_the_next_valence_band_eV": 0.22}, "structure": {"cell": {"a": 6.194, "b": 6.33, "c": 6.38, "alpha": 94.26, "beta": 94.84, "gamma": 116.1}, "sites": [["Sc", "2i", 0.25, 0.3091, 0.0831], ["Sc", "2i", 0.2506, 0.8229, 0.3289], ["Si", "2i", 0.2321, 0.751, 0.8388], ["C", "2i", 0.3012, 0.2645, 0.5798], ["O", "2i", 0.0406, 0.4599, 0.2325], ["O", "2i", 0.1461, 0.2491, 0.7033], ["O", "2i", 0.1722, 0.913, 0.019], ["O", "2i", 0.2314, 0.1663, 0.3838], ["O", "2i", 0.358, 0.9003, 0.652], ["O", "2i", 0.4042, 0.6497, 0.9541], ["O", "2i", 0.4726, 0.6296, 0.3529]], "relaxed_in": "r²SCAN", "starting_structure": "a guess, made by putting other elements into another crystal's structure, and relaxing or resizing it with learned potentials"}, "ground_state": {"method": "r²SCAN", "program": "dft", "energy_above_hull_meV_per_atom": 4, "magnetic_order": "none"}, "notes_on_the_results": {"notes": ["HSE06 puts the conduction bottom near k = (0.42, −0.05, 0.1), so the electrons' masses may differ from these."], "on_the_method": {"known_error": "We have no test on bands as narrow as its electrons' and holes', whose masses depend strongly on the functional, and whose real carriers often hop as small polarons."}}, "run_times": {"this_property": ["r²SCAN single point with band energies, 4 runs (22 atoms, 48 k-points): from 16 s (bands at 141 k-points) to 31 s (bands at 299 k-points) on 16 vCPUs (AMD EPYC), summing to 87 s.", "r²SCAN single point with band energies (22 atoms, 48 k-points, bands at 1 k-point): 17 s on 4 vCPUs (AMD EPYC).", "BoltzTraP2, band interpolation and Boltzmann transport (22 atoms, 6 bands, 400 irreducible k-points): 5 s on 4 vCPUs (AMD EPYC).", "Together these used 25 vCPU-minutes."]}}